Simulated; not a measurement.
{"formula": "Ca6PdO8", "space_group": "Fm-3m", "property": "phonon spectrum", "method": {"name": "harmonic phonons by finite displacements in r²SCAN", "program": "The DFT code for the forces and phonopy 4.13 for the interpolation, with our own scripts for the force constants and sums", "known_error": "In our tests of r²SCAN on insulators without moments, the highest optical frequency at Γ, without any longitudinal shift, was typically 1.3% from the measured one (91 crystals) and the entropy at 298 K 1.2% (62), with nine in ten within about 6 and 4%, but one soft polar mode was 30% too low."}, "notes": ["The force constants are from frozen waves at 3 distinct wavevectors, on a superlattice that is at least 13 Å across.", "The LO–TO splitting is from Born charges and ε∞ found by perturbation theory with r²SCAN.", "The optical frequencies at Γ are without the shift of the longitudinal modes.", "The sums over the modes are given whether or not the crystal survives to each temperature, and leave out anharmonicity and thermal expansion.", "An instability between the calculated wavevectors could be missed, as could a weak one to a uniform strain.", "The Debye temperature is that of a Debye spectrum with the same mean frequency, and can lie far from the usual one, which rests on the sound waves.", "The dispersion's lines are in the reciprocal axes of the conventional cell, and run from Γ up to the wave that doubles the primitive cell. A point with * is interpolated, which is least sure for the lowest branches, and can make a real mode imaginary. At ζ = 0 the longitudinal modes have their shift for that direction.", "The remaining notes are on the crystal's structure and ground state.", "In our tests on compounds of Rh, Ir, Pd, Pt or Au with oxygen or a halogen, the gap in r²SCAN was typically 30 to 50% narrower than HSE06's, which may itself be too wide."], "values": {"has_imaginary_modes": false, "highest_frequency_cm-1": 576, "optical_frequencies_at_gamma_cm-1": [145, 145, 145, 177, 177, 177, 183, 183, 183, 208, 208, 276, 276, 276, 307, 307, 307, 337, 337, 337, 344, 344, 344, 351, 351, 351, 378, 378, 378, 401, 408, 408, 408, 433, 433, 450, 450, 450, 492, 492, 492, 497], "highest_longitudinal_frequency_at_gamma_cm-1": 576, "frequencies_at_zone_boundary_cm-1": {"L": [106, 106, 142, 148, 148, 165, 170, 170, 184, 226, 226, 229, 233, 233, 252, 260, 260, 273, 273, 326, 331, 334, 334, 339, 353, 353, 354, 354, 376, 378, 384, 399, 399, 405, 405, 429, 433, 433, 455, 455, 463, 463, 485, 539, 558], "X": [114, 114, 128, 128, 152, 175, 194, 194, 206, 206, 207, 229, 236, 240, 240, 256, 275, 275, 286, 318, 327, 327, 332, 336, 356, 356, 361, 366, 366, 392, 392, 392, 392, 404, 413, 413, 413, 426, 431, 477, 484, 500, 500, 511, 512]}, "dispersion_cm-1": {"(ζ, 0, 0)": {"ζ = 0": [0, 0, 0, 145, 145, 145, 177, 177, 183, 183, 183, 191, 208, 208, 276, 276, 281, 307, 307, 312, 337, 337, 337, 344, 344, 351, 351, 351, 378, 378, 378, 401, 404, 408, 408, 413, 433, 433, 450, 450, 492, 492, 492, 497, 576], "ζ = 1/2*": [70, 70, 122, 149, 149, 150, 174, 174, 199, 199, 206, 208, 215, 221, 255, 255, 294, 294, 299, 313, 330, 330, 337, 351, 351, 353, 357, 357, 366, 381, 381, 396, 405, 406, 406, 412, 432, 432, 433, 451, 491, 499, 499, 501, 557], "ζ = 1": [114, 114, 128, 128, 152, 175, 194, 194, 206, 206, 207, 229, 236, 240, 240, 256, 275, 275, 286, 318, 327, 327, 332, 336, 356, 356, 361, 366, 366, 392, 392, 392, 392, 404, 413, 413, 413, 426, 431, 477, 484, 500, 500, 511, 512]}, "(ζ, ζ, 0)": {"ζ = 0": [0, 0, 0, 145, 145, 145, 177, 177, 183, 183, 183, 191, 208, 208, 276, 276, 281, 307, 307, 312, 337, 337, 337, 344, 344, 351, 351, 351, 378, 378, 378, 401, 404, 408, 408, 413, 433, 433, 450, 450, 492, 492, 492, 497, 576], "ζ = 1/2*": [103, 104, 143, 145, 150, 174, 174, 178, 190, 195, 198, 208, 241, 242, 253, 265, 276, 280, 282, 319, 331, 331, 334, 340, 351, 357, 360, 363, 366, 379, 383, 391, 402, 403, 413, 422, 429, 435, 440, 457, 462, 480, 512, 513, 553], "ζ = 1": [114, 114, 128, 128, 152, 175, 194, 194, 206, 206, 207, 229, 236, 240, 240, 256, 275, 275, 286, 318, 327, 327, 332, 336, 356, 356, 361, 366, 366, 392, 392, 392, 392, 404, 413, 413, 413, 426, 431, 477, 484, 500, 500, 511, 512]}, "(ζ, ζ, ζ)": {"ζ = 0": [0, 0, 0, 145, 145, 145, 177, 177, 183, 183, 183, 191, 208, 208, 276, 276, 281, 307, 307, 312, 337, 337, 337, 344, 344, 351, 351, 351, 378, 378, 378, 401, 404, 408, 408, 413, 433, 433, 450, 450, 492, 492, 492, 497, 576], "ζ = 1/4*": [66, 66, 106, 143, 154, 154, 173, 173, 184, 201, 201, 206, 216, 216, 270, 270, 277, 295, 295, 316, 334, 334, 334, 351, 351, 352, 352, 357, 372, 381, 388, 388, 394, 407, 407, 416, 439, 439, 439, 439, 485, 485, 493, 517, 569], "ζ = 1/2": [106, 106, 142, 148, 148, 165, 170, 170, 184, 226, 226, 229, 233, 233, 252, 260, 260, 273, 273, 326, 331, 334, 334, 339, 353, 353, 354, 354, 376, 378, 384, 399, 399, 405, 405, 429, 433, 433, 455, 455, 463, 463, 485, 539, 558]}}, "density_of_states": {"bin_width_cm-1": 40, "percent_of_modes": [0, 1, 3, 8, 10, 8, 9, 5, 16, 13, 13, 5, 6, 2, 0]}, "mean_frequency_cm-1": 318, "mean_frequency_by_element_cm-1": {"Ca": 239, "Pd": 239, "O": 387}, "debye_temperature_of_the_mean_frequency_K": 610, "widest_gap_cm-1": 0, "zero_point_energy_meV_per_atom": 59.1, "vibrational_free_energy_meV_per_atom": {"50 K": 59, "100 K": 58, "200 K": 50, "298 K": 35, "600 K": -51, "1000 K": -222}, "vibrational_entropy_J_per_K_mol_atoms": {"50 K": 0.6, "100 K": 3.4, "200 K": 11.6, "298 K": 18.9, "600 K": 34.5, "1000 K": 46.8}, "isochoric_heat_capacity_J_per_K_mol_atoms": {"50 K": 1.7, "100 K": 7.3, "200 K": 16.3, "298 K": 20.3, "600 K": 23.6, "1000 K": 24.5}, "isochoric_specific_heat_at_298_K_J_per_g_K": 0.64, "mean_on_site_force_constant_N_per_m": {"Ca": 151, "Pd": 478, "O": 149}, "rms_displacement_along_one_axis_at_298_K_Å": {"Ca": 0.073, "Pd": 0.056, "O": 0.075}, "rms_displacement_along_one_axis_at_0_K_Å": {"Ca": 0.045, "Pd": 0.03, "O": 0.055}}, "structure": {"cell": {"a": 9.435}, "sites": [["Ca", "24d", 0, 0.25, 0.25], ["Pd", "4a", 0, 0, 0], ["O", "8c", 0.25, 0.25, 0.25], ["O", "24e", 0.2195, 0, 0]], "relaxed_in": "r²SCAN", "starting_structure": "a guess, made by putting other elements into another crystal's structure, and relaxing or resizing it with learned potentials"}, "ground_state": {"method": "r²SCAN", "program": "dft", "energy_above_hull_meV_per_atom": 0, "magnetic_order": "none"}, "notes_on_the_results": {"notes": ["The zone's boundary is listed only where a wave doubles the cell. The softest mode there has 43% of its kinetic energy on Ca, 34% on Pd and 23% on O, and moves the atoms mostly across the wavevector.", "The spectrum has no gap wider than 6 cm⁻¹."]}, "run_times": {"this_property": ["r²SCAN single point (15 atoms, 128 k-points): 12 s on 4 vCPUs (AMD EPYC).", "r²SCAN single point, 17 runs: from 11 s (15 atoms, 128 k-points) to 37 s (30 atoms, 64 k-points) on 16 vCPUs, summing to 6.4 min.", "r²SCAN DFPT permittivity and Born charges with their ground state (15 atoms, 4×4×4 k-mesh, further k-points of its own for the field's response): 11 s on 16 vCPUs (Intel Xeon).", "phonopy, phonon spectrum and thermal properties from given force constants (15 atoms): 6 s on 4 vCPUs (Intel Xeon).", "phonopy, phonon density of states from given force constants (15 atoms): 4 s on 4 vCPUs (Intel Xeon).", "phonopy, phonon dispersion from given force constants (15 atoms): 2 s on 4 vCPUs (Intel Xeon).", "Together these used 1.8 vCPU-hours."]}}